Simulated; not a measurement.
{"material": "P-6m2 WN(10-10) on Pnma MoO₃(100)", "family": "metals on semiconductors and insulators", "design": {"substrate": "MoO3", "film": "WN", "fit": 1}, "method": "One abrupt interface between two stoichiometric slabs in vacuum, at 0 K, with the film strained to the substrate. Indices are on the axes of each space group's standard setting. Each crystal was relaxed beforehand in r²SCAN+rVV10 in VASP. The learned potential PET-MAD ranked its faces and endings, and with D3 chose the arrangement, and but for magnetic metals and some other magnets set the film's thinning and inner displacements and each slab's far face, which DFT holds as they are. r²SCAN+rVV10 in our DFT code (PAW, 480 eV, dipole correction) relaxed up to 6 Å on each side of the interface, and the same atoms of each slab alone, for up to three pairs of endings. The values are those of the pair with the highest work of separation less the cost of its two cuts, which is the potential's less what the bare slabs gain in DFT. Band edges are those of the unstrained bulk crystals in HSE06, plus any spin–orbit shift from r²SCAN in VASP, lined up by the atoms' potentials in each slab's middle, and followed to the interface along any field there.", "check_against_measurements": {"summary": "The barriers were compared with published measurements on 249 pairs, whatever face was measured and with a pair's two barriers related by its measured gap, and were 0.45 eV off for electrons and 0.53 for holes (root mean square), with the largest misses on wide gaps. Their differences between two substrates under one metal beat predicting none, though for electrons only narrowly without the gaps of over 5 eV, but those between two metals on one substrate didn't: they were 0.44 eV off against 0.38, though 70% of those measured at 0.2 eV or more had the right sign. The works were compared with those of 62 pairs, mostly from liquid drops on ceramics or glass and then raised by 28% (the median by which the solid metals' calculated surface energies exceed their liquids' measured surface tensions), and were 0.76 J/m² too high on average, most of all on nitrides, SiC and diamond, and their differences were worse than predicting none (1.04 against 0.54 J/m²). The dipole is unchecked. Where two metals' barriers were calculated to differ by 0.65 eV or more, the measured difference was typically a third of that, so a ranking of metals is the calculation's, and may not hold in real contacts. The 25 electron barriers that were calculated at 0.6 eV or less, with 1.5 eV or more for holes, were 0.5 eV too low on average. About a fifth of the library was added after this comparison: most of its magnets, ordered alloys and semimetals, every crystal of over 24 atoms, and those with Pr, Nd or a noble gas. Eleven electron barriers with those metals, seven of them Cr's, were then 0.77 eV off, or 0.43 without Cr on BN, which was 2.2 eV too low. Three more were stopped unfinished.", "properties": {"electron barrier": {"bar": "missed, with an error in a change of substrate of 0.63 eV, against a bar of 0.40 and 1.31 for predicting no change", "least_change_taken_as_resolved": "0.65 eV"}, "hole barrier": {"bar": "missed, with an error in a change of substrate of 0.80 eV, against a bar of 0.40 and 1.71 for predicting no change", "least_change_taken_as_resolved": "0.8 eV"}}, "failed": {"a barrier's change between two metals on one substrate": "an error of 0.44 eV, against a bar of 0.40 and 0.38 for predicting no change", "work of separation": "an error in a change of 1.04 J/m², against a bar of 0.45 and 0.54 for predicting no change"}}, "known_limit": "Against measurements of liquid metals on crystals with a gap, this method's works of separation did worse than predicting no change. They are those of ideal, clean faces, and can be many times the measured ones, above all on diamond, SiC and nitrides.", "warnings": ["Nothing tests how far the two crystals would react in time, or whether this interface could be grown. Other faces, endings or oxygen contents can give very different values."], "caution": "Some of these results are doubtful; see the notes after them.", "substrate": {"formula": "MoO3", "space_group": "Pnma", "lattice_lengths_A": [13.616, 3.687, 3.901], "face": "(100)", "cells_in_the_ending": 1, "outer_planes_before_relaxing": "O, MoO at 1.8 Å, O at 2.2 Å", "on_the_relaxed_bare_face": "each element's outermost atom lies at a depth of 0.0 Å for O and 1.7 Å for Mo", "hse06_gap_eV": 3.2, "r2scan_rvv10_gap_without_spin_orbit_coupling_eV": 2.25, "spin_orbit_coupling_included": true, "bare_ionisation_energy_eV": 9.53, "bare_electron_affinity_eV": 6.33}, "film": {"formula": "WN", "space_group": "P-6m2", "lattice_lengths_A": [2.845, 2.845, 2.888], "face": "(10-10)", "cells_in_the_ending": 1, "outer_planes_before_relaxing": "N, W at 0.8 Å, N at 2.5 Å", "on_the_relaxed_bare_face": "each element's outermost atom lies at a depth of 0.0 Å for N and 0.7 Å for W", "note": "The lattice lengths are the unstrained crystal's, and the bare levels the strained film's.", "bare_work_function_eV": 5.11}, "fit": "9 cells of WN(10-10) on 5 of MoO₃(100), with [1-210] along [02-1], in 71.9 Å² and 210 atoms; the film is strained by +1.1% and −3.8% in the plane and +1.4% along its normal", "values": {"electron_barrier_eV": 0.29, "hole_barrier_eV": 2.91, "work_of_separation_J_per_m2": 0.32, "shortest_distance_across_A": 2.74, "interface_dipole_eV": -1.51}, "standard_errors": {"electron_barrier_eV": 0.2, "hole_barrier_eV": 0.2, "interface_dipole_eV": 0.2}, "definitions": {"electron_barrier_eV": "The substrate's conduction edge less the Fermi level.", "hole_barrier_eV": "The Fermi level less the substrate's valence edge.", "work_of_separation_J_per_m2": "The energy to part the interface into two relaxed slabs, with the film still strained.", "shortest_distance_across_A": "The shortest distance between an atom of the substrate and one of the film.", "interface_dipole_eV": "How far joining raises the film's levels against the substrate's, from where a common vacuum level puts them.", "standard_errors": "Rough allowances for tied endings, a field in a slab, charge in r²SCAN's bands or a semimetal's gap on the k-mesh. They aren't statistical, and leave out the method's own error."}, "search": ["the learned potential PET-MAD, with D3's dispersion, relaxed 32 placings, and has a work of separation of 0.29 J/m² for this one", "MoO₃ ends, before relaxing and in one cell of its face, in O, MoO at 1.8 Å, O at 2.2 Å", "WN ends, before relaxing and in one cell of its face, in N, W at 0.8 Å, N at 2.5 Å"], "other_endings": [], "bonding": "shortest distance across 2.74 Å (N–O, the film's atom first); contacts within 1.17 times their covalent radii and 0.7 Å of both atoms' shortest: none", "structure": {"cell_A": [[-7.374, 3.901, 0.0], [-3.687, -7.803, 0.0], [0.0, 0.0, 48.0]], "symbols": "O Mo O O O O Mo O O Mo O O O O Mo O O Mo O O O O Mo O O Mo O O O O Mo O O Mo O O O O Mo O O Mo O O O O Mo O O Mo O O O O Mo O O Mo O O O O Mo O O Mo O O O O Mo O O Mo O O O O Mo O O Mo O O O O Mo O O Mo O O O O Mo O O Mo O O O O Mo O O Mo O O O O Mo O O Mo O O O O Mo O W N W N W N W N W N W N W N W N W N W N W N W N W N W N W N W N W N W N W N W N W N W N W N W N W N W N W N W N W N W N W N W N W N W N W N W N W N W N W N W N W N W N W N W N W N", "substrate_atoms": 120, "positions_from_the_learned_potential_A": [[-6.45, -3.79, 7.43], [-6.45, -3.62, 9.08], [-6.46, -1.89, 9.3], [-4.61, -3.92, 9.63], [-6.46, 0.0, 11.46], [-4.61, -2.02, 11.76], [-4.61, -0.29, 11.99], [-4.61, -0.13, 13.65], [-6.45, -2.08, 14.25], [-6.45, -2.25, 15.92], [-6.45, -0.08, 16.14], [-4.61, -1.95, 16.45], [-6.45, -1.95, 18.27], [-4.61, -3.82, 18.57], [-4.61, -1.65, 18.8], [-4.61, -1.82, 20.46], [-6.45, -3.77, 21.06], [-6.45, -3.63, 22.72], [-6.46, -1.91, 22.98], [-4.61, -3.92, 23.28], [-6.46, -0.03, 25.2], [-4.61, -2.04, 25.52], [-4.62, -0.31, 25.73], [-4.66, -0.14, 27.4], [-6.45, 0.11, 7.43], [-6.45, 0.28, 9.08], [-6.46, 2.02, 9.3], [-4.61, -0.02, 9.63], [-10.14, -3.9, 11.46], [-4.61, 1.88, 11.76], [-8.3, -4.19, 11.99], [-8.3, -4.04, 13.65], [-6.45, 1.82, 14.25], [-6.45, 1.65, 15.92], [-10.14, -3.98, 16.14], [-4.61, 1.95, 16.45], [-6.45, 1.95, 18.27], [-4.61, 0.08, 18.57], [-4.61, 2.25, 18.8], [-4.61, 2.08, 20.46], [-6.45, 0.13, 21.06], [-6.45, 0.27, 22.72], [-6.45, 2.0, 22.98], [-4.61, -0.03, 23.27], [-10.14, -3.93, 25.2], [-4.61, 1.84, 25.45], [-8.3, -4.24, 25.72], [-8.3, -4.13, 27.38], [-2.77, -3.79, 7.43], [-2.77, -3.62, 9.08], [-2.77, -1.89, 9.3], [-8.3, -0.02, 9.63], [-2.77, 0.0, 11.46], [-8.3, 1.88, 11.76], [-0.92, -0.29, 11.99], [-0.92, -0.13, 13.65], [-2.77, -2.08, 14.25], [-2.77, -2.25, 15.92], [-2.77, -0.08, 16.14], [-8.3, 1.95, 16.45], [-2.77, -1.95, 18.27], [-8.3, 0.08, 18.57], [-0.92, -1.65, 18.8], [-0.92, -1.82, 20.46], [-2.77, -3.77, 21.06], [-2.77, -3.63, 22.72], [-2.76, -1.9, 22.98], [-8.3, -0.02, 23.28], [-2.77, -0.03, 25.21], [-8.3, 1.87, 25.53], [-0.93, -0.3, 25.73], [-0.92, -0.08, 27.39], [-2.77, 0.11, 7.43], [-2.77, 0.28, 9.08], [-6.46, -5.79, 9.3], [-0.93, -0.02, 9.63], [-6.46, -3.9, 11.46], [-4.61, -5.92, 11.76], [-4.61, -4.19, 11.99], [-4.61, -4.04, 13.65], [-6.45, -5.99, 14.25], [-6.45, -6.15, 15.92], [-6.45, -3.98, 16.14], [-4.61, -5.85, 16.45], [-6.45, -5.85, 18.27], [-0.92, 0.08, 18.57], [-4.61, -5.55, 18.8], [-4.61, -5.72, 20.46], [-2.77, 0.13, 21.06], [-2.77, 0.27, 22.72], [-6.46, -5.81, 22.98], [-0.93, -0.02, 23.27], [-6.45, -3.92, 25.22], [-4.61, -5.93, 25.47], [-4.6, -4.21, 25.73], [-4.57, -4.07, 27.41], [-10.14, -3.79, 7.43], [-10.14, -3.62, 9.08], [-2.77, -5.79, 9.3], [-8.3, -3.92, 9.63], [-2.77, -3.9, 11.46], [-8.3, -2.02, 11.76], [-8.3, -0.29, 11.99], [-8.3, -0.13, 13.65], [-10.14, -2.08, 14.25], [-10.14, -2.25, 15.92], [-2.77, -3.98, 16.14], [-8.3, -1.95, 16.45], [-2.77, -5.85, 18.27], [-8.3, -3.82, 18.57], [-8.3, -1.65, 18.8], [-8.3, -1.82, 20.46], [-10.14, -3.77, 21.06], [-10.14, -3.63, 22.72], [-2.77, -5.8, 22.98], [-8.3, -3.92, 23.27], [-2.76, -3.92, 25.21], [-8.3, -2.05, 25.53], [-8.3, -0.32, 25.73], [-8.29, -0.13, 27.4], [-7.75, -5.43, 40.57], [-8.36, -3.47, 39.83], [-8.98, -4.77, 38.17], [-9.59, -2.82, 37.3], [-7.75, -5.43, 35.67], [-8.36, -3.48, 34.82], [-8.97, -4.78, 33.17], [-9.59, -2.82, 32.37], [-7.74, -5.44, 30.7], [-8.35, -3.48, 30.03], [-6.52, -2.82, 40.57], [-7.13, -0.87, 39.83], [-7.75, -2.17, 38.17], [-8.36, -0.22, 37.3], [-6.52, -2.83, 35.67], [-7.13, -0.88, 34.82], [-7.74, -2.18, 33.17], [-8.36, -0.23, 32.36], [-6.51, -2.83, 30.7], [-7.12, -0.89, 30.01], [-5.29, -0.22, 40.57], [-5.9, 1.73, 39.83], [-6.52, 0.43, 38.17], [-7.13, 2.38, 37.3], [-5.29, -0.23, 35.67], [-5.9, 1.72, 34.82], [-6.51, 0.42, 33.16], [-7.13, 2.37, 32.36], [-5.28, -0.23, 30.69], [-5.89, 1.71, 30.0], [-10.2, -4.12, 40.57], [-3.45, -6.07, 39.83], [-4.06, -7.37, 38.17], [-4.68, -5.43, 37.3], [-10.21, -4.13, 35.67], [-3.45, -6.08, 34.82], [-4.06, -7.38, 33.17], [-4.67, -5.43, 32.36], [-10.2, -4.14, 30.69], [-3.44, -6.09, 30.0], [-8.98, -1.52, 40.57], [-2.22, -3.47, 39.83], [-2.83, -4.77, 38.17], [-3.45, -2.82, 37.3], [-8.98, -1.53, 35.67], [-2.22, -3.48, 34.82], [-2.83, -4.78, 33.16], [-3.44, -2.83, 32.36], [-8.97, -1.53, 30.7], [-2.21, -3.49, 30.01], [-7.75, 1.08, 40.57], [-0.99, -0.87, 39.83], [-1.6, -2.17, 38.17], [-2.22, -0.22, 37.3], [-7.75, 1.07, 35.67], [-0.99, -0.88, 34.82], [-1.6, -2.18, 33.17], [-2.21, -0.23, 32.36], [-7.73, 1.06, 30.69], [-0.98, -0.9, 30.02], [-5.29, -6.73, 40.57], [-5.9, -4.77, 39.83], [-6.52, -6.07, 38.17], [-7.13, -4.12, 37.3], [-5.29, -6.73, 35.67], [-5.9, -4.78, 34.82], [-6.51, -6.08, 33.17], [-7.13, -4.13, 32.37], [-5.28, -6.74, 30.69], [-5.9, -4.79, 30.0], [-4.06, -4.12, 40.57], [-4.68, -2.17, 39.83], [-5.29, -3.47, 38.17], [-5.9, -1.52, 37.3], [-4.06, -4.13, 35.67], [-4.68, -2.18, 34.82], [-5.29, -3.48, 33.16], [-5.9, -1.52, 32.36], [-4.05, -4.14, 30.68], [-4.67, -2.19, 30.0], [-2.83, -1.52, 40.57], [-3.45, 0.43, 39.83], [-4.06, -0.87, 38.17], [-4.68, 1.08, 37.3], [-2.83, -1.53, 35.67], [-3.45, 0.42, 34.82], [-4.06, -0.88, 33.16], [-4.67, 1.07, 32.36], [-2.82, -1.54, 30.7], [-3.43, 0.42, 30.01]], "relaxed_positions_A": [[-6.45, -3.79, 7.43], [-6.45, -3.62, 9.08], [-6.46, -1.89, 9.3], [-4.61, -3.92, 9.63], [-6.46, 0.0, 11.46], [-4.61, -2.02, 11.76], [-4.61, -0.29, 11.99], [-4.61, -0.13, 13.65], [-6.45, -2.08, 14.25], [-6.45, -2.25, 15.92], [-6.45, -0.08, 16.14], [-4.61, -1.95, 16.45], [-6.45, -1.95, 18.27], [-4.61, -3.82, 18.57], [-4.61, -1.65, 18.8], [-4.61, -1.82, 20.46], [-6.45, -3.77, 21.06], [-6.45, -3.6, 22.72], [-6.45, -1.87, 22.95], [-4.61, -3.89, 23.26], [-6.46, -0.02, 25.07], [-4.61, -2.02, 25.42], [-4.62, -0.28, 25.62], [-4.67, -0.1, 27.28], [-6.45, 0.11, 7.43], [-6.45, 0.28, 9.08], [-6.46, 2.02, 9.3], [-4.61, -0.02, 9.63], [-10.14, -3.9, 11.46], [-4.61, 1.88, 11.76], [-8.3, -4.19, 11.99], [-8.3, -4.04, 13.65], [-6.45, 1.82, 14.25], [-6.45, 1.65, 15.92], [-10.14, -3.98, 16.14], [-4.61, 1.95, 16.45], [-6.45, 1.95, 18.27], [-4.61, 0.08, 18.57], [-4.61, 2.25, 18.8], [-4.61, 2.08, 20.46], [-6.45, 0.13, 21.06], [-6.45, 0.3, 22.72], [-6.46, 2.03, 22.94], [-4.61, -0.0, 23.25], [-10.14, -3.92, 25.06], [-4.62, 1.87, 25.36], [-8.3, -4.19, 25.6], [-8.3, -4.06, 27.27], [-2.77, -3.79, 7.43], [-2.77, -3.62, 9.08], [-2.77, -1.89, 9.3], [-8.3, -0.02, 9.63], [-2.77, 0.0, 11.46], [-8.3, 1.88, 11.76], [-0.92, -0.29, 11.99], [-0.92, -0.13, 13.65], [-2.77, -2.08, 14.25], [-2.77, -2.25, 15.92], [-2.77, -0.08, 16.14], [-8.3, 1.95, 16.45], [-2.77, -1.95, 18.27], [-8.3, 0.08, 18.57], [-0.92, -1.65, 18.8], [-0.92, -1.82, 20.46], [-2.77, -3.77, 21.06], [-2.76, -3.6, 22.72], [-2.76, -1.87, 22.95], [-8.3, 0.01, 23.26], [-2.78, -0.01, 25.09], [-8.3, 1.88, 25.42], [-0.92, -0.27, 25.6], [-0.92, -0.05, 27.26], [-2.77, 0.11, 7.43], [-2.77, 0.28, 9.08], [-6.46, -5.79, 9.3], [-0.93, -0.02, 9.63], [-6.46, -3.9, 11.46], [-4.61, -5.92, 11.76], [-4.61, -4.19, 11.99], [-4.61, -4.04, 13.65], [-6.45, -5.99, 14.25], [-6.45, -6.15, 15.92], [-6.45, -3.98, 16.14], [-4.61, -5.85, 16.45], [-6.45, -5.85, 18.27], [-0.92, 0.08, 18.57], [-4.61, -5.55, 18.8], [-4.61, -5.72, 20.46], [-2.77, 0.13, 21.06], [-2.77, 0.3, 22.72], [-6.46, -5.78, 22.95], [-0.92, 0.0, 23.26], [-6.45, -3.91, 25.09], [-4.61, -5.91, 25.38], [-4.6, -4.17, 25.62], [-4.57, -4.04, 27.3], [-10.14, -3.79, 7.43], [-10.14, -3.62, 9.08], [-2.77, -5.79, 9.3], [-8.3, -3.92, 9.63], [-2.77, -3.9, 11.46], [-8.3, -2.02, 11.76], [-8.3, -0.29, 11.99], [-8.3, -0.13, 13.65], [-10.14, -2.08, 14.25], [-10.14, -2.25, 15.92], [-2.77, -3.98, 16.14], [-8.3, -1.95, 16.45], [-2.77, -5.85, 18.27], [-8.3, -3.82, 18.57], [-8.3, -1.65, 18.8], [-8.3, -1.82, 20.46], [-10.14, -3.77, 21.06], [-10.14, -3.6, 22.72], [-2.77, -5.77, 22.94], [-8.29, -3.9, 23.25], [-2.77, -3.91, 25.08], [-8.3, -2.03, 25.42], [-8.3, -0.28, 25.62], [-8.29, -0.11, 27.28], [-7.75, -5.42, 40.51], [-8.36, -3.47, 39.77], [-8.98, -4.77, 38.11], [-9.59, -2.82, 37.25], [-7.75, -5.43, 35.61], [-8.36, -3.48, 34.76], [-8.97, -4.78, 33.1], [-9.59, -2.82, 32.31], [-7.75, -5.43, 30.63], [-8.36, -3.47, 29.94], [-6.52, -2.82, 40.51], [-7.13, -0.87, 39.77], [-7.75, -2.17, 38.11], [-8.36, -0.22, 37.25], [-6.52, -2.83, 35.61], [-7.13, -0.88, 34.76], [-7.74, -2.17, 33.1], [-8.36, -0.22, 32.31], [-6.52, -2.83, 30.63], [-7.13, -0.88, 29.91], [-5.29, -0.22, 40.51], [-5.9, 1.73, 39.77], [-6.52, 0.43, 38.11], [-7.13, 2.38, 37.25], [-5.29, -0.23, 35.61], [-5.9, 1.72, 34.76], [-6.52, 0.43, 33.1], [-7.13, 2.37, 32.31], [-5.29, -0.23, 30.62], [-5.9, 1.73, 29.9], [-10.2, -4.12, 40.51], [-3.44, -6.07, 39.77], [-4.06, -7.37, 38.11], [-4.67, -5.42, 37.25], [-10.2, -4.13, 35.61], [-3.44, -6.08, 34.76], [-4.06, -7.38, 33.1], [-4.67, -5.42, 32.3], [-10.2, -4.13, 30.63], [-3.44, -6.08, 29.9], [-8.97, -1.52, 40.51], [-2.22, -3.47, 39.77], [-2.83, -4.77, 38.11], [-3.44, -2.82, 37.25], [-8.98, -1.53, 35.61], [-2.22, -3.48, 34.76], [-2.83, -4.77, 33.1], [-3.45, -2.83, 32.31], [-8.97, -1.52, 30.63], [-2.22, -3.47, 29.92], [-7.75, 1.08, 40.51], [-0.99, -0.87, 39.77], [-1.6, -2.17, 38.11], [-2.22, -0.22, 37.25], [-7.75, 1.07, 35.61], [-0.99, -0.88, 34.76], [-1.6, -2.18, 33.1], [-2.21, -0.22, 32.31], [-7.75, 1.07, 30.63], [-0.99, -0.89, 29.93], [-5.29, -6.72, 40.51], [-5.9, -4.77, 39.77], [-6.52, -6.07, 38.11], [-7.13, -4.12, 37.25], [-5.29, -6.73, 35.61], [-5.9, -4.78, 34.76], [-6.52, -6.08, 33.1], [-7.13, -4.13, 32.31], [-5.29, -6.73, 30.63], [-5.91, -4.78, 29.91], [-4.06, -4.12, 40.51], [-4.67, -2.17, 39.77], [-5.29, -3.47, 38.11], [-5.9, -1.52, 37.25], [-4.06, -4.13, 35.61], [-4.67, -2.18, 34.76], [-5.29, -3.48, 33.1], [-5.9, -1.52, 32.31], [-4.06, -4.13, 30.62], [-4.67, -2.17, 29.91], [-2.83, -1.52, 40.51], [-3.44, 0.43, 39.77], [-4.06, -0.87, 38.11], [-4.67, 1.08, 37.25], [-2.83, -1.53, 35.61], [-3.44, 0.42, 34.76], [-4.06, -0.87, 33.1], [-4.67, 1.07, 32.3], [-2.83, -1.53, 30.63], [-3.44, 0.43, 29.92]], "largest_force_eV_per_A": 0.096}, "notes_on_the_results": {"warnings": ["The Fermi level has reached r²SCAN's own conduction band, whose carriers hold it back, so the barriers are less sure. The edges are read just behind the relaxed atoms."]}, "run_times": ["structure search with the learned potential PET-MAD and D3 (210 atoms): 562 s on 16 vCPUs (AMD EPYC).", "r²SCAN+rVV10 potentials and edges of a bulk crystal in our DFT code (16 atoms): 6 s on 16 vCPUs (AMD EPYC).", "HSE06 band edges of a bulk crystal in our DFT code (16 atoms): 13 s on 16 vCPUs (Intel Xeon).", "r²SCAN+rVV10 relaxation of a slab in our DFT code, 3 runs (90 to 210 atoms): 80 to 622 s each on 16 vCPUs (AMD EPYC).", "r²SCAN+rVV10 single point of a slab in our DFT code (210 atoms): 302 s on 60 vCPUs (Intel Xeon).", "r²SCAN+rVV10 single point of a slab in our DFT code, 2 runs (90 to 120 atoms): 64 to 109 s each on 16 vCPUs (AMD EPYC)."]}